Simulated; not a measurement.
{"material": "amorphous Si₆₅Ta₁₃Y₁₂Al₁₀ oxide", "family": "silicate, aluminate and oxynitride glasses", "design": {"Al": 10, "Mg": 0, "Sr": 0, "La": 0, "Y": 12, "Sc": 0, "Ta": 13, "Ti": 0, "nitrogen": 0}, "nominal_atomic_percent": {"Si": 22.0, "Ta": 4.4, "Y": 4.06, "Al": 3.38, "O": 66.16}, "method": "One small cell of this glass, which a learned potential quenched from the melt. r²SCAN in the DFT code relaxed the atoms without spin, in a cell whose volume the potential had set, and HSE06 was run on the result. A gap lies between a cell's highest filled and lowest empty levels at Γ, so tail and defect states count. The formation energy is from the elements' crystals and O₂ and N₂ molecules, with no correction. The quench is many orders of magnitude faster than any real melt's, and the glass has no hydrogen or pores, so a deposited film may be denser or lighter. This composition may crystallise or unmix when it is really melted.", "check_against_measurements": "None of these values has been checked against measurements.", "atoms_in_the_cell": {"Al": 3, "O": 53, "Si": 17, "Ta": 4, "Y": 3}, "shows_crystalline_order": false, "formation_energy_ev_per_atom": -3.031, "r2scan_gap_ev": 3.97, "hse06_gap_ev": 5.099, "relaxation": {"converged": true, "steps": 11, "energy_change_ev": -0.182, "largest_force_left_ev_per_angstrom": 0.039}, "structure_from_the_learned_potential": {"cubic_cell_side_angstrom": 10.577, "positions_angstrom": {"Al": [[0.588, 2.175, 5.737], [6.782, 9.641, 4.078], [4.903, 5.54, 9.409]], "O": [[6.473, 0.837, 3.899], [3.541, 0.965, 8.876], [10.501, 0.728, 6.527], [3.227, 7.257, 4.409], [5.072, 0.237, 1.042], [7.257, 3.495, 4.581], [2.0, 2.853, 6.436], [4.257, 8.529, 2.256], [6.491, 9.489, 9.762], [0.926, 9.531, 3.818], [4.405, 3.047, 7.606], [1.205, 10.319, 9.551], [5.063, 3.183, 2.242], [0.826, 1.927, 1.371], [3.397, 5.816, 8.576], [4.396, 2.558, 5.081], [5.972, 1.544, 9.454], [2.651, 0.063, 2.039], [8.864, 4.944, 9.18], [4.096, 3.158, 10.227], [7.281, 9.171, 2.437], [10.253, 6.815, 2.582], [9.57, 2.979, 5.901], [10.266, 6.691, 10.477], [6.985, 8.142, 7.54], [0.451, 4.094, 10.515], [1.877, 6.834, 6.5], [5.703, 7.106, 9.615], [9.579, 0.183, 2.431], [5.553, 6.643, 3.328], [7.907, 4.887, 6.715], [1.002, 1.744, 4.121], [9.232, 8.737, 0.853], [4.485, 8.884, 8.048], [4.725, 5.337, 0.645], [2.568, 3.96, 1.618], [9.528, 8.676, 7.22], [3.49, 4.876, 5.728], [0.073, 4.204, 2.473], [7.975, 6.392, 1.234], [8.026, 8.903, 5.062], [0.741, 5.523, 8.384], [5.256, 9.021, 4.599], [6.23, 4.591, 8.817], [1.658, 7.921, 8.768], [7.628, 0.034, 6.877], [1.294, 5.566, 4.309], [7.663, 0.533, 0.733], [8.021, 2.74, 8.137], [2.288, 9.9, 6.921], [3.457, 9.089, 10.514], [9.219, 0.318, 9.079], [9.283, 5.214, 4.474]], "Si": [[10.359, 5.249, 9.639], [5.861, 8.423, 8.683], [9.381, 7.099, 1.248], [4.534, 2.201, 8.993], [8.531, 4.156, 5.421], [8.023, 9.002, 6.652], [7.686, 4.34, 8.241], [2.523, 6.059, 5.207], [6.264, 0.344, 10.508], [10.516, 5.452, 3.461], [2.029, 6.496, 8.126], [3.799, 9.808, 1.312], [3.512, 3.32, 6.269], [4.59, 7.84, 3.764], [1.011, 3.507, 1.346], [8.428, 9.996, 1.637], [4.097, 3.894, 1.094]], "Ta": [[5.807, 2.528, 3.884], [2.803, 9.802, 8.72], [0.897, 0.52, 2.765], [8.925, 1.198, 7.559]], "Y": [[6.028, 7.131, 1.324], [10.262, 8.952, 9.351], [0.746, 9.086, 5.853]]}}, "structure_relaxed_by_dft": {"cubic_cell_side_angstrom": 10.577, "positions_angstrom": {"Al": [[0.588, 2.182, 5.714], [6.731, 9.626, 4.086], [4.925, 5.553, 9.373]], "O": [[6.438, 0.833, 3.863], [3.56, 0.931, 8.875], [10.491, 0.793, 6.6], [3.188, 7.239, 4.375], [5.04, 0.232, 1.072], [7.254, 3.516, 4.507], [2.023, 2.849, 6.408], [4.296, 8.501, 2.237], [6.425, 9.496, 9.777], [0.861, 9.542, 3.886], [4.417, 3.015, 7.601], [1.223, 10.282, 9.619], [5.047, 3.176, 2.214], [0.86, 1.923, 1.382], [3.404, 5.809, 8.562], [4.438, 2.575, 5.069], [5.971, 1.549, 9.489], [2.603, 10.55, 2.058], [8.854, 5.051, 9.146], [4.05, 3.133, 10.21], [7.278, 9.145, 2.462], [10.335, 6.834, 2.583], [9.611, 3.051, 5.77], [10.291, 6.712, 10.502], [6.976, 8.173, 7.565], [0.418, 4.104, 10.518], [1.896, 6.801, 6.488], [5.715, 7.103, 9.612], [9.548, 0.216, 2.475], [5.52, 6.591, 3.321], [7.902, 4.882, 6.663], [1.049, 1.725, 4.111], [9.266, 8.758, 0.898], [4.445, 8.845, 8.03], [4.744, 5.312, 0.605], [2.558, 3.998, 1.581], [9.524, 8.72, 7.233], [3.528, 4.868, 5.723], [0.073, 4.194, 2.476], [8.025, 6.399, 1.299], [7.985, 8.95, 5.092], [0.751, 5.537, 8.397], [5.226, 8.97, 4.605], [6.25, 4.607, 8.759], [1.662, 7.945, 8.693], [7.629, 0.073, 6.923], [1.277, 5.493, 4.35], [7.636, 0.511, 0.763], [8.12, 2.79, 8.168], [2.284, 9.951, 6.898], [3.481, 9.08, 10.484], [9.226, 0.297, 9.157], [9.225, 5.293, 4.404]], "Si": [[10.355, 5.282, 9.648], [5.818, 8.429, 8.686], [9.414, 7.117, 1.278], [4.531, 2.175, 9.001], [8.536, 4.183, 5.351], [8.014, 9.035, 6.681], [7.718, 4.368, 8.207], [2.534, 6.029, 5.197], [6.232, 0.335, 10.543], [10.518, 5.457, 3.447], [2.038, 6.493, 8.114], [3.779, 9.765, 1.303], [3.532, 3.312, 6.266], [4.57, 7.803, 3.744], [1.002, 3.496, 1.335], [8.417, 10.001, 1.681], [4.087, 3.891, 1.062]], "Ta": [[5.813, 2.535, 3.842], [2.785, 9.792, 8.698], [0.887, 0.481, 2.784], [8.94, 1.181, 7.649]], "Y": [[6.044, 7.11, 1.336], [10.295, 8.929, 9.378], [0.774, 9.034, 5.903]]}}, "run_times": ["a learned potential's quench at 7 K/ps in LAMMPS, 4 melts to a run, 4 runs (399 to 402 atoms): 3,354 to 4,315 s each on 4 vCPUs (AMD EPYC).", "a learned potential's quench of 6 small cells in LAMMPS (80 atoms): 338 s on 4 vCPUs (AMD EPYC).", "r²SCAN relaxation, 6 runs (77 to 83 atoms): 47 to 110 s each on 16 vCPUs (Intel Xeon).", "r²SCAN single point, 6 runs (77 to 83 atoms): 8 to 23 s each on 16 vCPUs (Intel Xeon).", "HSE06 single point, 6 runs (77 to 83 atoms): 16 to 28 s each on 16 vCPUs (Intel Xeon)."]}